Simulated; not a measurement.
{"material": "P6₃/mmc La(0001) on P6₃/mmc BaAgP(10-10)", "family": "metals on semiconductors and insulators", "design": {"substrate": "BaAgP", "film": "La", "fit": 1}, "method": "One abrupt interface between two stoichiometric slabs in vacuum, at 0 K, with the film strained to the substrate. Indices are on the axes of each space group's standard setting. Each crystal was relaxed beforehand in r²SCAN+rVV10 in VASP. The learned potential PET-MAD ranked its faces and endings, and with D3 chose the arrangement, and but for magnetic metals and some other magnets set the film's thinning and inner displacements and each slab's far face, which DFT holds as they are. r²SCAN+rVV10 in our DFT code (PAW, 480 eV, dipole correction) relaxed up to 6 Å on each side of the interface, and the same atoms of each slab alone, for up to three pairs of endings. The values are those of the pair with the highest work of separation less the cost of its two cuts, which is the potential's less what the bare slabs gain in DFT. Band edges are those of the unstrained bulk crystals in HSE06, plus any spin–orbit shift from r²SCAN in VASP, lined up by the atoms' potentials in each slab's middle, and followed to the interface along any field there.", "check_against_measurements": {"summary": "The barriers were compared with published measurements on 249 pairs, whatever face was measured and with a pair's two barriers related by its measured gap, and were 0.45 eV off for electrons and 0.53 for holes (root mean square), with the largest misses on wide gaps. Their differences between two substrates under one metal beat predicting none, though for electrons only narrowly without the gaps of over 5 eV, but those between two metals on one substrate didn't: they were 0.44 eV off against 0.38, though 70% of those measured at 0.2 eV or more had the right sign. The works were compared with those of 62 pairs, mostly from liquid drops on ceramics or glass and then raised by 28% (the median by which the solid metals' calculated surface energies exceed their liquids' measured surface tensions), and were 0.76 J/m² too high on average, most of all on nitrides, SiC and diamond, and their differences were worse than predicting none (1.04 against 0.54 J/m²). The dipole is unchecked. Where two metals' barriers were calculated to differ by 0.65 eV or more, the measured difference was typically a third of that, so a ranking of metals is the calculation's, and may not hold in real contacts. The 25 electron barriers that were calculated at 0.6 eV or less, with 1.5 eV or more for holes, were 0.5 eV too low on average. About a fifth of the library was added after this comparison: most of its magnets, ordered alloys and semimetals, every crystal of over 24 atoms, and those with Pr, Nd or a noble gas. Eleven electron barriers with those metals, seven of them Cr's, were then 0.77 eV off, or 0.43 without Cr on BN, which was 2.2 eV too low. Three more were stopped unfinished.", "properties": {"electron barrier": {"bar": "missed, with an error in a change of substrate of 0.63 eV, against a bar of 0.40 and 1.31 for predicting no change", "least_change_taken_as_resolved": "0.65 eV"}, "hole barrier": {"bar": "missed, with an error in a change of substrate of 0.80 eV, against a bar of 0.40 and 1.71 for predicting no change", "least_change_taken_as_resolved": "0.8 eV"}}, "failed": {"a barrier's change between two metals on one substrate": "an error of 0.44 eV, against a bar of 0.40 and 0.38 for predicting no change", "work of separation": "an error in a change of 1.04 J/m², against a bar of 0.45 and 0.54 for predicting no change"}}, "known_limit": "Against measurements of liquid metals on crystals with a gap, this method's works of separation did worse than predicting no change. They are those of ideal, clean faces, and can be many times the measured ones, above all on diamond, SiC and nitrides.", "warnings": ["Nothing tests how far the two crystals would react in time, or whether this interface could be grown. Other faces, endings or oxygen contents can give very different values."], "caution": "Some of these results are doubtful; see the notes after them.", "substrate": {"formula": "BaAgP", "space_group": "P6_3/mmc", "lattice_lengths_A": [4.484, 4.484, 8.865], "face": "(10-10)", "cells_in_the_ending": 1, "outer_planes_before_relaxing": "Ag, P at 1.3 Å, Ba₂ at 2.6 Å", "on_the_relaxed_bare_face": "each element's outermost atom lies at a depth of 0.0 Å for Ag, 0.9 Å for P and 2.2 Å for Ba", "hse06_gap_eV": 0.73, "r2scan_rvv10_gap_without_spin_orbit_coupling_eV": 0.39, "spin_orbit_coupling_included": true, "bare_ionisation_energy_eV": 3.64, "bare_electron_affinity_eV": 2.91}, "film": {"formula": "La", "space_group": "P6_3/mmc", "lattice_lengths_A": [3.75, 3.75, 11.956], "face": "(0001)", "cells_in_the_ending": 1, "outer_planes_before_relaxing": "La, La at 3.0 Å", "note": "The lattice lengths are the unstrained crystal's, and the bare levels the strained film's.", "bare_work_function_eV": 3.37}, "fit": "10 cells of La(0001) on 3 of BaAgP(10-10), with [5-4-10] along [1-21-3], in 119.2 Å² and 148 atoms; the film is strained by +0.9% and −3.0% in the plane and +1.3% along its normal", "values": {"electron_barrier_eV": 0.48, "hole_barrier_eV": 0.26, "work_of_separation_J_per_m2": 1.35, "shortest_distance_across_A": 2.97, "interface_dipole_eV": -0.02}, "standard_errors": {"electron_barrier_eV": 0.2, "hole_barrier_eV": 0.2, "interface_dipole_eV": 0.2}, "definitions": {"electron_barrier_eV": "The substrate's conduction edge less the Fermi level.", "hole_barrier_eV": "The Fermi level less the substrate's valence edge.", "work_of_separation_J_per_m2": "The energy to part the interface into two relaxed slabs, with the film still strained.", "shortest_distance_across_A": "The shortest distance between an atom of the substrate and one of the film.", "interface_dipole_eV": "How far joining raises the film's levels against the substrate's, from where a common vacuum level puts them.", "standard_errors": "Rough allowances for tied endings, a field in a slab, charge in r²SCAN's bands or a semimetal's gap on the k-mesh. They aren't statistical, and leave out the method's own error."}, "search": ["the learned potential PET-MAD, with D3's dispersion, relaxed 32 placings, and has a work of separation of 1.47 J/m² for this one", "BaAgP ends, before relaxing and in one cell of its face, in Ag, P at 1.3 Å, Ba₂ at 2.6 Å", "La ends, before relaxing and in one cell of its face, in La, La at 3.0 Å"], "other_endings": [], "bonding": "shortest distance across 2.97 Å (La–Ag, the film's atom first); contacts within 1.17 times their covalent radii and 0.7 Å of both atoms' shortest: La–Ag 10.1 per nm² at 2.97–3.46 Å, La–P 5.9 per nm² at 2.98–3.19 Å, La–Ba 0.8 per nm² at 4.56 Å", "structure": {"cell_A": [[4.484, 8.865, 0.0], [-8.967, 8.865, 0.0], [0.0, 0.0, 48.0]], "symbols": "Ag P Ba Ba Ag P Ag P Ba Ba Ag P Ag P Ba Ba Ag P Ag P Ba Ba Ag P Ag P Ba Ba Ag P Ag P Ba Ba P Ag Ag P Ba Ba Ag P Ag P Ba Ba Ag P Ag P Ba Ba Ag P Ag P Ba Ba Ag P Ag P Ba Ba Ag P Ag P Ba Ba P Ag Ag P Ba Ba Ag P Ag P Ba Ba Ag P Ag P Ba Ba Ag P Ag P Ba Ba Ag P Ag P Ba Ba Ag P Ag P Ba Ba P Ag La La La La La La La La La La La La La La La La La La La La La La La La La La La La La La La La La La La La La La La La", "substrate_atoms": 108, "positions_from_the_learned_potential_A": [[-2.24, 15.51, 6.92], [-4.48, 15.51, 7.89], [-2.24, 8.9, 9.2], [-2.24, 13.27, 9.21], [-4.49, 6.65, 10.46], [0.0, 11.08, 10.43], [-2.24, 11.08, 11.78], [-6.73, 6.65, 11.73], [-4.48, 8.86, 13.06], [-4.48, 13.3, 13.06], [-2.24, 15.51, 14.35], [-2.24, 11.08, 14.35], [-4.48, 11.08, 15.65], [-4.48, 15.51, 15.65], [-2.24, 8.86, 16.94], [-2.24, 13.3, 16.94], [-4.48, 6.65, 18.24], [-0.0, 11.08, 18.24], [-2.24, 11.08, 19.53], [-6.73, 6.65, 19.53], [-4.48, 8.86, 20.82], [-4.48, 13.3, 20.82], [-2.24, 15.51, 22.12], [-2.24, 11.08, 22.12], [-4.48, 11.08, 23.41], [-4.48, 15.51, 23.41], [-2.24, 8.86, 24.71], [-2.24, 13.3, 24.71], [-4.49, 6.6, 25.97], [0.01, 11.09, 26.05], [-2.24, 11.08, 27.25], [-6.72, 6.66, 27.29], [-4.43, 8.76, 28.45], [-4.41, 13.42, 28.61], [-2.25, 10.95, 29.8], [-4.54, 10.93, 31.06], [2.24, 6.65, 6.92], [0.0, 6.65, 7.89], [-6.72, 8.9, 9.2], [-6.73, 13.27, 9.21], [-4.49, 15.51, 10.46], [-4.48, 11.08, 10.43], [-6.72, 11.08, 11.78], [2.24, 6.65, 11.73], [-8.97, 8.86, 13.06], [0.0, 4.43, 13.06], [2.24, 6.65, 14.35], [-6.73, 11.08, 14.35], [0.0, 2.22, 15.65], [0.0, 6.65, 15.65], [-6.73, 8.86, 16.94], [-6.73, 13.3, 16.94], [-4.48, 15.51, 18.24], [-4.48, 11.08, 18.24], [-6.73, 11.08, 19.53], [2.24, 6.65, 19.53], [-8.97, 8.86, 20.82], [0.0, 4.43, 20.82], [2.24, 6.65, 22.12], [-6.73, 11.08, 22.12], [0.0, 2.22, 23.41], [0.0, 6.65, 23.41], [-6.73, 8.86, 24.71], [-6.73, 13.3, 24.71], [-4.48, 15.5, 25.98], [-4.49, 11.11, 26.03], [-6.71, 11.15, 27.31], [2.25, 6.66, 27.3], [4.44, 8.82, 28.55], [-0.07, 4.56, 28.65], [-6.78, 11.46, 29.88], [-6.62, 8.88, 30.84], [-2.24, 6.65, 6.92], [-4.48, 6.65, 7.89], [2.25, 8.9, 9.2], [-2.24, 4.4, 9.21], [-0.0, 6.65, 10.46], [0.0, 2.22, 10.43], [-2.24, 2.22, 11.78], [-2.24, 6.65, 11.73], [0.0, 8.86, 13.06], [-4.48, 4.43, 13.06], [-2.24, 6.65, 14.35], [2.24, 11.08, 14.35], [0.0, 11.08, 15.65], [-4.48, 6.65, 15.65], [2.24, 8.86, 16.94], [-2.24, 4.43, 16.94], [-0.0, 6.65, 18.24], [-0.0, 2.22, 18.24], [-2.24, 2.22, 19.53], [-2.24, 6.65, 19.53], [0.0, 8.86, 20.82], [-4.48, 4.43, 20.82], [-2.24, 6.65, 22.12], [2.24, 11.08, 22.12], [0.0, 11.08, 23.41], [-4.48, 6.65, 23.41], [2.24, 8.86, 24.71], [-2.24, 4.43, 24.71], [0.01, 6.62, 25.98], [0.0, 2.24, 26.06], [-2.25, 2.24, 27.31], [-2.25, 6.63, 27.28], [-0.0, 8.76, 28.56], [-0.04, 13.33, 28.68], [2.24, 11.04, 29.96], [-0.08, 10.61, 31.31], [-2.8, 7.95, 41.08], [-3.2, 5.71, 38.39], [-5.64, 8.15, 35.74], [-5.0, 6.86, 32.71], [-3.69, 11.5, 41.08], [-4.1, 9.26, 38.39], [-6.78, 12.21, 35.71], [-6.34, 10.28, 33.48], [-1.0, 14.16, 41.08], [-1.4, 11.92, 38.39], [-3.75, 14.21, 35.33], [-2.24, 12.6, 32.36], [1.69, 3.52, 41.08], [-7.68, 10.15, 38.39], [-1.0, 3.5, 35.16], [0.03, 2.22, 31.88], [-4.59, 15.04, 41.08], [-4.99, 12.8, 38.39], [1.79, 6.84, 35.22], [-6.28, 13.49, 32.2], [-6.38, 8.84, 41.08], [-2.3, 15.46, 38.39], [4.04, 9.1, 35.5], [-3.79, 15.96, 32.85], [0.79, 7.07, 41.08], [0.39, 4.83, 38.39], [-2.1, 7.04, 35.35], [-0.49, 6.35, 32.78], [3.48, 9.73, 41.08], [3.08, 7.49, 38.39], [0.24, 10.14, 34.71], [2.24, 8.83, 32.2], [-0.11, 10.61, 41.08], [-0.51, 8.37, 38.39], [-3.12, 10.71, 35.27], [-2.5, 8.92, 32.17], [-1.9, 4.41, 41.08], [2.18, 11.03, 38.39], [-0.27, 13.31, 35.54], [-2.86, 4.14, 32.34]], "relaxed_positions_A": [[-2.24, 15.51, 6.92], [-4.48, 15.51, 7.89], [-2.24, 8.9, 9.2], [-2.24, 13.27, 9.21], [-4.49, 6.65, 10.46], [0.0, 11.08, 10.43], [-2.24, 11.08, 11.78], [-6.73, 6.65, 11.73], [-4.48, 8.86, 13.06], [-4.48, 13.3, 13.06], [-2.24, 15.51, 14.35], [-2.24, 11.08, 14.35], [-4.48, 11.08, 15.65], [-4.48, 15.51, 15.65], [-2.24, 8.86, 16.94], [-2.24, 13.3, 16.94], [-4.48, 6.65, 18.24], [0.0, 11.08, 18.24], [-2.24, 11.08, 19.53], [-6.73, 6.65, 19.53], [-4.48, 8.86, 20.82], [-4.48, 13.3, 20.82], [-2.24, 15.51, 22.12], [-2.24, 11.08, 22.12], [-4.48, 11.08, 23.41], [-4.48, 15.51, 23.41], [-2.24, 8.86, 24.71], [-2.24, 13.3, 24.71], [-4.49, 6.6, 25.96], [0.01, 11.08, 26.04], [-2.23, 11.1, 27.27], [-6.71, 6.64, 27.26], [-4.44, 8.74, 28.46], [-4.43, 13.47, 28.61], [-2.24, 11.01, 29.81], [-4.55, 11.01, 30.9], [2.24, 6.65, 6.92], [0.0, 6.65, 7.89], [-6.72, 8.9, 9.2], [-6.73, 13.27, 9.21], [-4.49, 15.51, 10.46], [-4.48, 11.08, 10.43], [-6.72, 11.08, 11.78], [2.24, 6.65, 11.73], [-8.97, 8.86, 13.06], [0.0, 4.43, 13.06], [2.24, 6.65, 14.35], [-6.73, 11.08, 14.35], [0.0, 2.22, 15.65], [0.0, 6.65, 15.65], [-6.73, 8.86, 16.94], [-6.73, 13.3, 16.94], [-4.48, 15.51, 18.24], [-4.48, 11.08, 18.24], [-6.73, 11.08, 19.53], [2.24, 6.65, 19.53], [-8.97, 8.86, 20.82], [0.0, 4.43, 20.82], [2.24, 6.65, 22.12], [-6.73, 11.08, 22.12], [0.0, 2.22, 23.41], [0.0, 6.65, 23.41], [-6.73, 8.86, 24.71], [-6.73, 13.3, 24.71], [-4.49, 15.51, 25.97], [-4.5, 11.1, 26.05], [-6.73, 11.17, 27.35], [2.24, 6.65, 27.29], [4.49, 8.79, 28.58], [-0.11, 4.56, 28.68], [-6.85, 11.45, 29.95], [-6.56, 8.9, 31.0], [-2.24, 6.65, 6.92], [-4.48, 6.65, 7.89], [2.25, 8.9, 9.2], [-2.24, 4.4, 9.21], [-0.0, 6.65, 10.46], [0.0, 2.22, 10.43], [-2.24, 2.22, 11.78], [-2.24, 6.65, 11.73], [0.0, 8.86, 13.06], [-4.48, 4.43, 13.06], [-2.24, 6.65, 14.35], [2.24, 11.08, 14.35], [0.0, 11.08, 15.65], [-4.48, 6.65, 15.65], [2.24, 8.86, 16.94], [-2.24, 4.43, 16.94], [0.0, 6.65, 18.24], [0.0, 2.22, 18.24], [-2.24, 2.22, 19.53], [-2.24, 6.65, 19.53], [0.0, 8.86, 20.82], [-4.48, 4.43, 20.82], [-2.24, 6.65, 22.12], [2.24, 11.08, 22.12], [0.0, 11.08, 23.41], [-4.48, 6.65, 23.41], [2.24, 8.86, 24.71], [-2.24, 4.43, 24.71], [0.01, 6.62, 25.98], [-0.01, 2.23, 26.07], [-2.26, 2.21, 27.35], [-2.25, 6.62, 27.25], [-0.0, 8.73, 28.55], [-0.02, 13.37, 28.68], [2.23, 10.95, 29.98], [-0.09, 10.75, 31.22], [-3.82, 8.86, 41.38], [-4.22, 6.62, 38.69], [-5.97, 8.15, 35.93], [-4.96, 6.77, 32.81], [-4.72, 12.4, 41.38], [-5.12, 10.16, 38.69], [-6.87, 12.02, 35.82], [-5.76, 10.27, 33.53], [-2.03, 15.06, 41.38], [-2.43, 12.82, 38.69], [-4.06, 14.17, 35.61], [-2.38, 12.56, 32.52], [0.66, 4.42, 41.38], [-8.71, 11.05, 38.69], [-1.19, 3.63, 35.48], [-0.02, 2.08, 31.97], [-5.62, 15.95, 41.38], [-6.02, 13.71, 38.69], [1.53, 6.7, 35.48], [-6.49, 13.57, 32.21], [-7.41, 9.74, 41.38], [-3.33, 16.37, 38.69], [4.01, 9.12, 35.68], [-3.8, 16.03, 33.02], [-0.24, 7.97, 41.38], [-0.64, 5.73, 38.69], [-2.32, 7.35, 35.57], [-0.67, 6.08, 32.94], [2.46, 10.63, 41.38], [2.05, 8.39, 38.69], [0.25, 10.26, 34.97], [2.04, 8.75, 32.29], [-1.13, 11.52, 41.38], [-1.53, 9.28, 38.69], [-3.01, 10.82, 35.85], [-2.37, 9.03, 32.22], [-2.93, 5.31, 41.38], [1.16, 11.93, 38.69], [-0.4, 13.57, 35.74], [-2.87, 3.98, 32.47]], "largest_force_eV_per_A": 0.062}, "notes_on_the_results": {"warnings": ["The Fermi level has reached r²SCAN's own valence band, whose carriers hold it back, so the barriers are less sure. The edges are read just behind the relaxed atoms.", "The joined cell has rearranged, moving an atom of Ag in BaAgP by 3.3 Å, and another search could end elsewhere.", "The crystals have begun to react or mix, and the values include that. These atoms have lost at least half of their shortest bonds to their own crystal, and are bonded to the other: 1 Ag of BaAgP (from P to La).", "In the joined cell, through much of the slab of La, some distances between neighbours have changed by about 0.4 Å beyond any strain, so it may no longer have the structure that is named."]}, "run_times": ["structure search with the learned potential PET-MAD and D3 (148 atoms): 266 s on 16 vCPUs (AMD EPYC).", "r²SCAN+rVV10 potentials and edges of a bulk crystal in our DFT code (6 atoms): 8 s on 16 vCPUs (AMD EPYC).", "HSE06 band edges of a bulk crystal in our DFT code (6 atoms): 8 s on 16 vCPUs (AMD EPYC).", "r²SCAN+rVV10 relaxation of a slab in our DFT code, 2 runs (108 to 148 atoms): 146 to 1,787 s each on 16 vCPUs (AMD EPYC).", "r²SCAN+rVV10 single point of a slab in our DFT code (148 atoms): 507 s on 60 vCPUs (Intel Xeon).", "r²SCAN+rVV10 single point of a slab in our DFT code (108 atoms): 271 s on 16 vCPUs (AMD EPYC).", "r²SCAN+rVV10 relaxation of a slab in our DFT code (40 atoms): 249 s on 16 vCPUs (AMD EPYC).", "r²SCAN+rVV10 single point of a slab in our DFT code (40 atoms): 304 s on 16 vCPUs (AMD EPYC)."]}